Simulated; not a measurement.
{"series": "Adsorption of OHx on Si₀.₅Ge₀.₅(100), with OH on each dimer's Si and H on its Ge, on alternate sides of the row", "what_changes": "the number of H", "about": "These values are gathered from the members' own records, and the series may have further members that aren't given here. A pair of members is compared in the methods that have both. The methods disagree on it if two put it in opposite orders, each by more than any stated margin, and it's otherwise too close to tell if one is within that margin. Signs are counted likewise. A percentage is null where the mean size is within the margin. Agreement between methods doesn't show that they're right.", "quantities": [{"quantity": "adsorption energy, in eV", "methods_and_checks": ["Plane-wave PAW DFT, with one adsorbate in a periodic slab's cell. A learned potential proposed the poses, r²SCAN+rVV10 relaxed the best, and the other functionals took its lowest structure, which they relaxed again on metals and left as it was elsewhere, so another form may be lower in them. Each value is for the lowest structure found in which the adsorbate stays whole, counted from the clean slab and the free adsorbate, and is negative for binding. A member that reacted in every start, or in effect in its lowest structure, is missing. Reactions weren't searched for and no barrier was calculated, so a member with no remark on a lower product may be only metastable too. Members can also differ in their cell, as each one's coverage shows, and unlike surfaces in their slab's thickness and in how fully they're ended."], "members": [{"member": "O", "note": "0.8 per nm²; O bonded to the surface's Si at 1.63 Å, with 1 Si–Si bond of the slab opened, reaching below the outermost atoms; its class is unchecked against measurements", "r²SCAN+rVV10": -6.74, "rev-vdW-DF2": -6.78, "RPBE-D3": -6.26, "HSE06-D3": -6.49, "ωB97M-V": -6.81}, {"member": "OH", "note": "0.8 per nm²; O bonded to the surface's Si at 1.65 Å, with 1 Ge–Si bond of the slab opened, reaching below the outermost atoms; its class is unchecked against measurements", "r²SCAN+rVV10": -3.14, "rev-vdW-DF2": -3.2, "RPBE-D3": -2.96, "HSE06-D3": -3.02, "ωB97M-V": -3.12}, {"member": "H2O", "note": "0.8 per nm²; hydrogen-bonded; its class is unchecked against measurements", "r²SCAN+rVV10": -0.68, "rev-vdW-DF2": -0.64, "RPBE-D3": -0.55, "HSE06-D3": -0.65, "ωB97M-V": -0.63}], "agreement": {"margin": 0.05, "all methods": {"on_each_member's_sign": {"agree": 3, "disagree": 0}, "on_each_pair's_order": {"agree": 3, "disagree": 0}}, "rev-vdW-DF2 against r²SCAN+rVV10": {"on_each_member's_sign": {"agree": 3, "disagree": 0}, "on_each_pair's_order": {"agree": 3, "disagree": 0}, "mean_difference": -0.02, "mean_absolute_difference_as_percent_of_the_mean_size": 1.3, "mean_absolute_difference_in_changes_between_members_as_percent_of_their_mean_size": 1.7}, "RPBE-D3 against r²SCAN+rVV10": {"on_each_member's_sign": {"agree": 3, "disagree": 0}, "on_each_pair's_order": {"agree": 3, "disagree": 0}, "mean_difference": 0.263, "mean_absolute_difference_as_percent_of_the_mean_size": 7.5, "mean_absolute_difference_in_changes_between_members_as_percent_of_their_mean_size": 5.8}, "HSE06-D3 against r²SCAN+rVV10": {"on_each_member's_sign": {"agree": 3, "disagree": 0}, "on_each_pair's_order": {"agree": 3, "disagree": 0}, "mean_difference": 0.133, "mean_absolute_difference_as_percent_of_the_mean_size": 3.8, "mean_absolute_difference_in_changes_between_members_as_percent_of_their_mean_size": 3.6}, "ωB97M-V against r²SCAN+rVV10": {"on_each_member's_sign": {"agree": 3, "disagree": 0}, "on_each_pair's_order": {"agree": 3, "disagree": 0}, "mean_difference": 0.0, "mean_absolute_difference_as_percent_of_the_mean_size": 1.3, "mean_absolute_difference_in_changes_between_members_as_percent_of_their_mean_size": 2.0}}}]}